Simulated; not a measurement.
{"series": "Thermal ALD from Ru(PhEt)(chd) and CH3OH", "what_changes": "the film or its face", "about": "These values are gathered from the members' own records, and the series may have further members that aren't given here. A pair of members is compared in the methods that have both. The methods disagree on it if two put it in opposite orders, each by more than any stated margin, and it's otherwise too close to tell if one is within that margin. Signs are counted likewise. A percentage is null where the mean size is within the margin. Agreement between methods doesn't show that they're right.", "quantities": [{"quantity": "the lowest temperature at which the precursor by itself goes on depositing its metal, or a carbide, nitride, oxide or phosphide of it, in K", "methods_and_checks": ["Our own mean-field simulations of thermal ALD on one face of the film, every 25 °C from 50 to 650 °C, with rate constants from plane-wave DFT: rev-vdW-DF2's structures and vibrations, and each functional's single points. Doses are 10 Pa of the precursor for 2 s and 100 Pa of each co-reactant for 10 s. optB88-vdW is close kin to rev-vdW-DF2, and RPBE has no dispersion, which can give a molecule a false barrier to landing. The model has only the film's own surface and buries free carbon only where a quantity says so, so it can miss the decomposition that ends a real window. It assumes that by-products never return, so that an uphill cycle can run, that a dose of Si or B limits itself, and that just one layer of a compound film can react in a cycle, and mixes freely. It also assumes that H and a co-reactant's own species don't crowd the precursor's, though in DFT's layers they do. Many windows rest on that, so a note gives rev-vdW-DF2's value with shared crowding where it differs. Each cycle has its own list of steps, whose choice can change a carbon-bearing precursor's growth hundreds of times, and decide whether there is any. A full layer can jam, since a step's products need their whole size in it, which can give a false lack of growth. Growth can be very sensitive to those sizes: making one residue 7% smaller cut one cycle's a hundredfold, and giving fragments that differ only in H their own sizes, in place of one, moved some onsets by over 200 K, in several functionals alike. Growth counts as the film's where it's near its composition, the precursor doesn't go on depositing with its residues, and no one foreign solid stays favoured, with over one atom a nm² of its foreign elements on the face, through all the doses (in unlimited growth, the precursor's) of the last cycle, or of most of the last ones where they swing. One usually is after some dose, so a real film may be impure. Growth doesn't count as self-limited where a longer dose of the precursor, or of a co-reactant with Al or Zn, was found to raise the deposit steeply, to several layers. All four functionals put every checked deposition from a halide, a carbonyl or RuO4 too far uphill, by about half of its enthalpy's mean size, so a lack of growth, or etching, may be false even where they agree. This model missed our pass mark against published processes (70% of each outcome right, and temperatures within 50 K, better than guessing their median and 75% in order). So did an earlier version, whose cases guided its changes. It ran at its own doses, on flat faces, and is fitted to no case, but wasn't built blind to any. Growth counted, self-limited or not, at any temperature that the paper tried, unless one foreign solid stayed favoured. The figures are rev-vdW-DF2's. Its new cases are too few for a pass. Of 6 processes that grew the metal, it grew it in 3, but all of those are just old cases with one more dose. In 6 that grew an oxide or a nitride, it grew no metal, but nothing else either. For 7 precursors, its temperatures of decomposition were a mean 219 K from the published ones (42% of the absolute temperature; +162 K with its sign), or 120 K (23%; +40 K) if their carbon can become graphite, against 85 K for guessing their median. Many of the published ones are only upper bounds, and one is disputed. On the old cases, which are no test of the changes, it grew the metal in 19 of the 24 that did (RPBE in 4, and rev-vdW-DF2 in 2 if every adsorbate crowds every other), and wrongly in 3 of the 11 that didn't. It was off by 78 K (16%; +58 K) in 18 lowest reported temperatures of growth, against 47 K for guessing, and by 267 K (50%; +255 K) in 8 of decomposition, or 126 K (24%; +37 K) with graphite, against 86 K. Temperatures outside 50 to 650 °C count as those ends, and without graphite 9 of the 15 precursors didn't decompose below 650 °C. Most of the processes that grew the metal burn the ligands of Ru, Rh or Ir, and none confirms the model's growth from a chloride, or of a silicide or an aluminide. The model also missed our pass mark on published processes for Co, Cu, Ni, Pt, W and four nitrides, with no silicide or aluminide among them. They were listed beforehand, but the model was then changed after runs on closely related cycles, and a few weren't calculated. In rev-vdW-DF2 it grew the metal in 13 of 15 that did (7 if every adsorbate crowds every other, and 4 in RPBE), though two of those were only a Cu precursor's own decomposition. The count stayed at 13 until more of nitrogen's steps were added, which made it 14, but that came after these results had been seen, so the gain is no test. It grew the metal in just 2 of 12 more that had been set aside as poorer tests. It grew a conducting nitride in 2 of 10 that did, and only from 450 °C. Of 28 that gave an oxide, another nitride or nothing, it wrongly grew the conductor in 11 (4 with that crowding), and nothing in 14. With O₂ or O₃ as the only co-reactant, all 12 processes of Co, Cu, Ni and W really gave oxides, but it gave the metal in 7. It was off by a mean 122 K (23% of the absolute temperature; +89 K with its sign) in 11 lowest reported temperatures of growth, most of all on the nitrides, against 79 K for guessing their median. In 11 temperatures of decomposition, many only bounds and none on Cu or Ni, it was off by 264 K (51%; +264 K), or 135 K (26%; +84 K) with graphite, against 66 K. Those figures count as 650 °C the 2 that didn't grow below that, and the 7 that didn't decompose (1 with graphite)."], "members": [{"member": "Ru(0001)", "note": "No temperature can be given in rev-vdW-DF2, r²SCAN+rVV10 and RPBE. The precursor's carbon has no sink in the model's main runs, so any that stays shuts the face, and limits the growth by assumption. A lack of deposition by the precursor alone, or a window's upper end, is therefore no sign that it's stable. In the other limit, if its carbon can also become graphite with no barrier, which may be too easy, the precursor alone first goes on depositing at 225 °C in rev-vdW-DF2. Only bare C atoms and chains become graphite, so any other fragments can jam the face, and delay that by over 100 K.", "optB88-vdW": 773.0}, {"member": "Ru(10-11)", "note": "No temperature can be given in rev-vdW-DF2, r²SCAN+rVV10, optB88-vdW and RPBE. The precursor's carbon has no sink in the model's main runs, so any that stays shuts the face, and limits the growth by assumption. A lack of deposition by the precursor alone, or a window's upper end, is therefore no sign that it's stable. In the other limit, if its carbon can also become graphite with no barrier, which may be too easy, the precursor alone first goes on depositing at 350 °C in rev-vdW-DF2. Only bare C atoms and chains become graphite, so any other fragments can jam the face, and delay that by over 100 K."}, {"member": "Ru(10-15)", "note": "No temperature can be given in rev-vdW-DF2. With shared crowding, 398 K. In the model all sites are alike, and each fragment and top has the best place that was found, so on this face every site can act as the step's edge, and the terraces have no paths of their own. As the precursor lands, a ligand already lets go of much of its hold on the metal, so its binding includes that, and its first barriers aren't those of the whole molecule. Whether a search finds such a form is partly chance, and can make similar precursors' binding differ by over 2 eV. The precursor's carbon has no sink in the model's main runs, so any that stays shuts the face, and limits the growth by assumption. A lack of deposition by the precursor alone, or a window's upper end, is therefore no sign that it's stable. In the other limit, if its carbon can also become graphite with no barrier, which may be too easy, the precursor alone first goes on depositing at 275 °C in rev-vdW-DF2. Only bare C atoms and chains become graphite, so any other fragments can jam the face, and delay that by over 100 K.", "r²SCAN+rVV10": 398.0, "optB88-vdW": 423.0, "RPBE": 473.0}]}, {"quantity": "the lowest temperature at which one dose of the precursor by itself leaves a C atom a nm² in broken ligands, in K", "methods_and_checks": ["Our own mean-field simulations of thermal ALD on one face of the film, every 25 °C from 50 to 650 °C, with rate constants from plane-wave DFT: rev-vdW-DF2's structures and vibrations, and each functional's single points. Doses are 10 Pa of the precursor for 2 s and 100 Pa of each co-reactant for 10 s. optB88-vdW is close kin to rev-vdW-DF2, and RPBE has no dispersion, which can give a molecule a false barrier to landing. The model has only the film's own surface and buries free carbon only where a quantity says so, so it can miss the decomposition that ends a real window. It assumes that by-products never return, so that an uphill cycle can run, that a dose of Si or B limits itself, and that just one layer of a compound film can react in a cycle, and mixes freely. It also assumes that H and a co-reactant's own species don't crowd the precursor's, though in DFT's layers they do. Many windows rest on that, so a note gives rev-vdW-DF2's value with shared crowding where it differs. Each cycle has its own list of steps, whose choice can change a carbon-bearing precursor's growth hundreds of times, and decide whether there is any. A full layer can jam, since a step's products need their whole size in it, which can give a false lack of growth. Growth can be very sensitive to those sizes: making one residue 7% smaller cut one cycle's a hundredfold, and giving fragments that differ only in H their own sizes, in place of one, moved some onsets by over 200 K, in several functionals alike. Growth counts as the film's where it's near its composition, the precursor doesn't go on depositing with its residues, and no one foreign solid stays favoured, with over one atom a nm² of its foreign elements on the face, through all the doses (in unlimited growth, the precursor's) of the last cycle, or of most of the last ones where they swing. One usually is after some dose, so a real film may be impure. Growth doesn't count as self-limited where a longer dose of the precursor, or of a co-reactant with Al or Zn, was found to raise the deposit steeply, to several layers. All four functionals put every checked deposition from a halide, a carbonyl or RuO4 too far uphill, by about half of its enthalpy's mean size, so a lack of growth, or etching, may be false even where they agree. This model missed our pass mark against published processes (70% of each outcome right, and temperatures within 50 K, better than guessing their median and 75% in order). So did an earlier version, whose cases guided its changes. It ran at its own doses, on flat faces, and is fitted to no case, but wasn't built blind to any. Growth counted, self-limited or not, at any temperature that the paper tried, unless one foreign solid stayed favoured. The figures are rev-vdW-DF2's. Its new cases are too few for a pass. Of 6 processes that grew the metal, it grew it in 3, but all of those are just old cases with one more dose. In 6 that grew an oxide or a nitride, it grew no metal, but nothing else either. For 7 precursors, its temperatures of decomposition were a mean 219 K from the published ones (42% of the absolute temperature; +162 K with its sign), or 120 K (23%; +40 K) if their carbon can become graphite, against 85 K for guessing their median. Many of the published ones are only upper bounds, and one is disputed. On the old cases, which are no test of the changes, it grew the metal in 19 of the 24 that did (RPBE in 4, and rev-vdW-DF2 in 2 if every adsorbate crowds every other), and wrongly in 3 of the 11 that didn't. It was off by 78 K (16%; +58 K) in 18 lowest reported temperatures of growth, against 47 K for guessing, and by 267 K (50%; +255 K) in 8 of decomposition, or 126 K (24%; +37 K) with graphite, against 86 K. Temperatures outside 50 to 650 °C count as those ends, and without graphite 9 of the 15 precursors didn't decompose below 650 °C. Most of the processes that grew the metal burn the ligands of Ru, Rh or Ir, and none confirms the model's growth from a chloride, or of a silicide or an aluminide. The model also missed our pass mark on published processes for Co, Cu, Ni, Pt, W and four nitrides, with no silicide or aluminide among them. They were listed beforehand, but the model was then changed after runs on closely related cycles, and a few weren't calculated. In rev-vdW-DF2 it grew the metal in 13 of 15 that did (7 if every adsorbate crowds every other, and 4 in RPBE), though two of those were only a Cu precursor's own decomposition. The count stayed at 13 until more of nitrogen's steps were added, which made it 14, but that came after these results had been seen, so the gain is no test. It grew the metal in just 2 of 12 more that had been set aside as poorer tests. It grew a conducting nitride in 2 of 10 that did, and only from 450 °C. Of 28 that gave an oxide, another nitride or nothing, it wrongly grew the conductor in 11 (4 with that crowding), and nothing in 14. With O₂ or O₃ as the only co-reactant, all 12 processes of Co, Cu, Ni and W really gave oxides, but it gave the metal in 7. It was off by a mean 122 K (23% of the absolute temperature; +89 K with its sign) in 11 lowest reported temperatures of growth, most of all on the nitrides, against 79 K for guessing their median. In 11 temperatures of decomposition, many only bounds and none on Cu or Ni, it was off by 264 K (51%; +264 K), or 135 K (26%; +84 K) with graphite, against 66 K. Those figures count as 650 °C the 2 that didn't grow below that, and the 7 that didn't decompose (1 with graphite)."], "members": [{"member": "Ru(0001)", "note": "None up to 923 K in RPBE. Perhaps lower in rev-vdW-DF2, r²SCAN+rVV10 and optB88-vdW. The precursor's carbon has no sink in the model's main runs, so any that stays shuts the face, and limits the growth by assumption. A lack of deposition by the precursor alone, or a window's upper end, is therefore no sign that it's stable. In the other limit, if its carbon can also become graphite with no barrier, which may be too easy, the precursor alone first goes on depositing at 225 °C in rev-vdW-DF2. Only bare C atoms and chains become graphite, so any other fragments can jam the face, and delay that by over 100 K.", "rev-vdW-DF2": 323.0, "r²SCAN+rVV10": 323.0, "optB88-vdW": 323.0}, {"member": "Ru(10-11)", "note": "None up to 923 K in RPBE. Perhaps lower in rev-vdW-DF2, r²SCAN+rVV10 and optB88-vdW. The precursor's carbon has no sink in the model's main runs, so any that stays shuts the face, and limits the growth by assumption. A lack of deposition by the precursor alone, or a window's upper end, is therefore no sign that it's stable. In the other limit, if its carbon can also become graphite with no barrier, which may be too easy, the precursor alone first goes on depositing at 350 °C in rev-vdW-DF2. Only bare C atoms and chains become graphite, so any other fragments can jam the face, and delay that by over 100 K.", "rev-vdW-DF2": 323.0, "r²SCAN+rVV10": 323.0, "optB88-vdW": 323.0}, {"member": "Ru(10-15)", "note": "Perhaps lower in rev-vdW-DF2, r²SCAN+rVV10, optB88-vdW and RPBE. In the model all sites are alike, and each fragment and top has the best place that was found, so on this face every site can act as the step's edge, and the terraces have no paths of their own. As the precursor lands, a ligand already lets go of much of its hold on the metal, so its binding includes that, and its first barriers aren't those of the whole molecule. Whether a search finds such a form is partly chance, and can make similar precursors' binding differ by over 2 eV. The precursor's carbon has no sink in the model's main runs, so any that stays shuts the face, and limits the growth by assumption. A lack of deposition by the precursor alone, or a window's upper end, is therefore no sign that it's stable. In the other limit, if its carbon can also become graphite with no barrier, which may be too easy, the precursor alone first goes on depositing at 275 °C in rev-vdW-DF2. Only bare C atoms and chains become graphite, so any other fragments can jam the face, and delay that by over 100 K.", "rev-vdW-DF2": 323.0, "r²SCAN+rVV10": 323.0, "optB88-vdW": 323.0, "RPBE": 323.0}], "agreement": {"margin": 25.0, "all methods but RPBE": {"on_each_member's_sign": {"agree": 3, "disagree": 0}, "on_each_pair's_order": {"agree": 0, "disagree": 0, "too_close_to_tell": 3}}, "all methods": {"on_each_member's_sign": {"agree": 3, "disagree": 0}, "on_each_pair's_order": {"agree": 0, "disagree": 0, "too_close_to_tell": 3}}, "r²SCAN+rVV10 against rev-vdW-DF2": {"on_each_member's_sign": {"agree": 3, "disagree": 0}, "on_each_pair's_order": {"agree": 0, "disagree": 0, "too_close_to_tell": 3}, "mean_difference": 0.0, "mean_absolute_difference_as_percent_of_the_mean_size": 0.0, "mean_absolute_difference_in_changes_between_members_as_percent_of_their_mean_size": null}, "optB88-vdW against rev-vdW-DF2": {"on_each_member's_sign": {"agree": 3, "disagree": 0}, "on_each_pair's_order": {"agree": 0, "disagree": 0, "too_close_to_tell": 3}, "mean_difference": 0.0, "mean_absolute_difference_as_percent_of_the_mean_size": 0.0, "mean_absolute_difference_in_changes_between_members_as_percent_of_their_mean_size": null}}}, {"quantity": "the lowest temperature at which the precursor by itself goes on depositing if its carbon can also become graphite with no barrier, in K", "methods_and_checks": ["Our own mean-field simulations of thermal ALD on one face of the film, every 25 °C from 50 to 650 °C, with rate constants from plane-wave DFT: rev-vdW-DF2's structures and vibrations, and each functional's single points. Doses are 10 Pa of the precursor for 2 s and 100 Pa of each co-reactant for 10 s. optB88-vdW is close kin to rev-vdW-DF2, and RPBE has no dispersion, which can give a molecule a false barrier to landing. The model has only the film's own surface and buries free carbon only where a quantity says so, so it can miss the decomposition that ends a real window. It assumes that by-products never return, so that an uphill cycle can run, that a dose of Si or B limits itself, and that just one layer of a compound film can react in a cycle, and mixes freely. It also assumes that H and a co-reactant's own species don't crowd the precursor's, though in DFT's layers they do. Many windows rest on that, so a note gives rev-vdW-DF2's value with shared crowding where it differs. Each cycle has its own list of steps, whose choice can change a carbon-bearing precursor's growth hundreds of times, and decide whether there is any. A full layer can jam, since a step's products need their whole size in it, which can give a false lack of growth. Growth can be very sensitive to those sizes: making one residue 7% smaller cut one cycle's a hundredfold, and giving fragments that differ only in H their own sizes, in place of one, moved some onsets by over 200 K, in several functionals alike. Growth counts as the film's where it's near its composition, the precursor doesn't go on depositing with its residues, and no one foreign solid stays favoured, with over one atom a nm² of its foreign elements on the face, through all the doses (in unlimited growth, the precursor's) of the last cycle, or of most of the last ones where they swing. One usually is after some dose, so a real film may be impure. Growth doesn't count as self-limited where a longer dose of the precursor, or of a co-reactant with Al or Zn, was found to raise the deposit steeply, to several layers. All four functionals put every checked deposition from a halide, a carbonyl or RuO4 too far uphill, by about half of its enthalpy's mean size, so a lack of growth, or etching, may be false even where they agree. This model missed our pass mark against published processes (70% of each outcome right, and temperatures within 50 K, better than guessing their median and 75% in order). So did an earlier version, whose cases guided its changes. It ran at its own doses, on flat faces, and is fitted to no case, but wasn't built blind to any. Growth counted, self-limited or not, at any temperature that the paper tried, unless one foreign solid stayed favoured. The figures are rev-vdW-DF2's. Its new cases are too few for a pass. Of 6 processes that grew the metal, it grew it in 3, but all of those are just old cases with one more dose. In 6 that grew an oxide or a nitride, it grew no metal, but nothing else either. For 7 precursors, its temperatures of decomposition were a mean 219 K from the published ones (42% of the absolute temperature; +162 K with its sign), or 120 K (23%; +40 K) if their carbon can become graphite, against 85 K for guessing their median. Many of the published ones are only upper bounds, and one is disputed. On the old cases, which are no test of the changes, it grew the metal in 19 of the 24 that did (RPBE in 4, and rev-vdW-DF2 in 2 if every adsorbate crowds every other), and wrongly in 3 of the 11 that didn't. It was off by 78 K (16%; +58 K) in 18 lowest reported temperatures of growth, against 47 K for guessing, and by 267 K (50%; +255 K) in 8 of decomposition, or 126 K (24%; +37 K) with graphite, against 86 K. Temperatures outside 50 to 650 °C count as those ends, and without graphite 9 of the 15 precursors didn't decompose below 650 °C. Most of the processes that grew the metal burn the ligands of Ru, Rh or Ir, and none confirms the model's growth from a chloride, or of a silicide or an aluminide. The model also missed our pass mark on published processes for Co, Cu, Ni, Pt, W and four nitrides, with no silicide or aluminide among them. They were listed beforehand, but the model was then changed after runs on closely related cycles, and a few weren't calculated. In rev-vdW-DF2 it grew the metal in 13 of 15 that did (7 if every adsorbate crowds every other, and 4 in RPBE), though two of those were only a Cu precursor's own decomposition. The count stayed at 13 until more of nitrogen's steps were added, which made it 14, but that came after these results had been seen, so the gain is no test. It grew the metal in just 2 of 12 more that had been set aside as poorer tests. It grew a conducting nitride in 2 of 10 that did, and only from 450 °C. Of 28 that gave an oxide, another nitride or nothing, it wrongly grew the conductor in 11 (4 with that crowding), and nothing in 14. With O₂ or O₃ as the only co-reactant, all 12 processes of Co, Cu, Ni and W really gave oxides, but it gave the metal in 7. It was off by a mean 122 K (23% of the absolute temperature; +89 K with its sign) in 11 lowest reported temperatures of growth, most of all on the nitrides, against 79 K for guessing their median. In 11 temperatures of decomposition, many only bounds and none on Cu or Ni, it was off by 264 K (51%; +264 K), or 135 K (26%; +84 K) with graphite, against 66 K. Those figures count as 650 °C the 2 that didn't grow below that, and the 7 that didn't decompose (1 with graphite)."], "members": [{"member": "Ru(0001)", "note": "No temperature can be given in RPBE. With shared crowding, 523 K. The precursor's carbon has no sink in the model's main runs, so any that stays shuts the face, and limits the growth by assumption. A lack of deposition by the precursor alone, or a window's upper end, is therefore no sign that it's stable. In the other limit, if its carbon can also become graphite with no barrier, which may be too easy, the precursor alone first goes on depositing at 225 °C in rev-vdW-DF2. Only bare C atoms and chains become graphite, so any other fragments can jam the face, and delay that by over 100 K.", "rev-vdW-DF2": 498.0, "r²SCAN+rVV10": 548.0, "optB88-vdW": 498.0}, {"member": "Ru(10-11)", "note": "No temperature can be given in RPBE. With shared crowding, 598 K. The precursor's carbon has no sink in the model's main runs, so any that stays shuts the face, and limits the growth by assumption. A lack of deposition by the precursor alone, or a window's upper end, is therefore no sign that it's stable. In the other limit, if its carbon can also become graphite with no barrier, which may be too easy, the precursor alone first goes on depositing at 350 °C in rev-vdW-DF2. Only bare C atoms and chains become graphite, so any other fragments can jam the face, and delay that by over 100 K.", "rev-vdW-DF2": 623.0, "r²SCAN+rVV10": 673.0}, {"member": "Ru(10-15)", "note": "With shared crowding, 398 K. In the model all sites are alike, and each fragment and top has the best place that was found, so on this face every site can act as the step's edge, and the terraces have no paths of their own. As the precursor lands, a ligand already lets go of much of its hold on the metal, so its binding includes that, and its first barriers aren't those of the whole molecule. Whether a search finds such a form is partly chance, and can make similar precursors' binding differ by over 2 eV. The precursor's carbon has no sink in the model's main runs, so any that stays shuts the face, and limits the growth by assumption. A lack of deposition by the precursor alone, or a window's upper end, is therefore no sign that it's stable. In the other limit, if its carbon can also become graphite with no barrier, which may be too easy, the precursor alone first goes on depositing at 275 °C in rev-vdW-DF2. Only bare C atoms and chains become graphite, so any other fragments can jam the face, and delay that by over 100 K.", "rev-vdW-DF2": 548.0, "r²SCAN+rVV10": 398.0, "optB88-vdW": 423.0, "RPBE": 473.0}]}, {"quantity": "the width of the film's window of self-limited growth up to 400 °C, in K (25 for each temperature in it)", "methods_and_checks": ["Our own mean-field simulations of thermal ALD on one face of the film, every 25 °C from 50 to 650 °C, with rate constants from plane-wave DFT: rev-vdW-DF2's structures and vibrations, and each functional's single points. Doses are 10 Pa of the precursor for 2 s and 100 Pa of each co-reactant for 10 s. optB88-vdW is close kin to rev-vdW-DF2, and RPBE has no dispersion, which can give a molecule a false barrier to landing. The model has only the film's own surface and buries free carbon only where a quantity says so, so it can miss the decomposition that ends a real window. It assumes that by-products never return, so that an uphill cycle can run, that a dose of Si or B limits itself, and that just one layer of a compound film can react in a cycle, and mixes freely. It also assumes that H and a co-reactant's own species don't crowd the precursor's, though in DFT's layers they do. Many windows rest on that, so a note gives rev-vdW-DF2's value with shared crowding where it differs. Each cycle has its own list of steps, whose choice can change a carbon-bearing precursor's growth hundreds of times, and decide whether there is any. A full layer can jam, since a step's products need their whole size in it, which can give a false lack of growth. Growth can be very sensitive to those sizes: making one residue 7% smaller cut one cycle's a hundredfold, and giving fragments that differ only in H their own sizes, in place of one, moved some onsets by over 200 K, in several functionals alike. Growth counts as the film's where it's near its composition, the precursor doesn't go on depositing with its residues, and no one foreign solid stays favoured, with over one atom a nm² of its foreign elements on the face, through all the doses (in unlimited growth, the precursor's) of the last cycle, or of most of the last ones where they swing. One usually is after some dose, so a real film may be impure. Growth doesn't count as self-limited where a longer dose of the precursor, or of a co-reactant with Al or Zn, was found to raise the deposit steeply, to several layers. All four functionals put every checked deposition from a halide, a carbonyl or RuO4 too far uphill, by about half of its enthalpy's mean size, so a lack of growth, or etching, may be false even where they agree. This model missed our pass mark against published processes (70% of each outcome right, and temperatures within 50 K, better than guessing their median and 75% in order). So did an earlier version, whose cases guided its changes. It ran at its own doses, on flat faces, and is fitted to no case, but wasn't built blind to any. Growth counted, self-limited or not, at any temperature that the paper tried, unless one foreign solid stayed favoured. The figures are rev-vdW-DF2's. Its new cases are too few for a pass. Of 6 processes that grew the metal, it grew it in 3, but all of those are just old cases with one more dose. In 6 that grew an oxide or a nitride, it grew no metal, but nothing else either. For 7 precursors, its temperatures of decomposition were a mean 219 K from the published ones (42% of the absolute temperature; +162 K with its sign), or 120 K (23%; +40 K) if their carbon can become graphite, against 85 K for guessing their median. Many of the published ones are only upper bounds, and one is disputed. On the old cases, which are no test of the changes, it grew the metal in 19 of the 24 that did (RPBE in 4, and rev-vdW-DF2 in 2 if every adsorbate crowds every other), and wrongly in 3 of the 11 that didn't. It was off by 78 K (16%; +58 K) in 18 lowest reported temperatures of growth, against 47 K for guessing, and by 267 K (50%; +255 K) in 8 of decomposition, or 126 K (24%; +37 K) with graphite, against 86 K. Temperatures outside 50 to 650 °C count as those ends, and without graphite 9 of the 15 precursors didn't decompose below 650 °C. Most of the processes that grew the metal burn the ligands of Ru, Rh or Ir, and none confirms the model's growth from a chloride, or of a silicide or an aluminide. The model also missed our pass mark on published processes for Co, Cu, Ni, Pt, W and four nitrides, with no silicide or aluminide among them. They were listed beforehand, but the model was then changed after runs on closely related cycles, and a few weren't calculated. In rev-vdW-DF2 it grew the metal in 13 of 15 that did (7 if every adsorbate crowds every other, and 4 in RPBE), though two of those were only a Cu precursor's own decomposition. The count stayed at 13 until more of nitrogen's steps were added, which made it 14, but that came after these results had been seen, so the gain is no test. It grew the metal in just 2 of 12 more that had been set aside as poorer tests. It grew a conducting nitride in 2 of 10 that did, and only from 450 °C. Of 28 that gave an oxide, another nitride or nothing, it wrongly grew the conductor in 11 (4 with that crowding), and nothing in 14. With O₂ or O₃ as the only co-reactant, all 12 processes of Co, Cu, Ni and W really gave oxides, but it gave the metal in 7. It was off by a mean 122 K (23% of the absolute temperature; +89 K with its sign) in 11 lowest reported temperatures of growth, most of all on the nitrides, against 79 K for guessing their median. In 11 temperatures of decomposition, many only bounds and none on Cu or Ni, it was off by 264 K (51%; +264 K), or 135 K (26%; +84 K) with graphite, against 66 K. Those figures count as 650 °C the 2 that didn't grow below that, and the 7 that didn't decompose (1 with graphite)."], "members": [{"member": "Ru(0001)", "note": "The precursor's carbon has no sink in the model's main runs, so any that stays shuts the face, and limits the growth by assumption. A lack of deposition by the precursor alone, or a window's upper end, is therefore no sign that it's stable. In the other limit, if its carbon can also become graphite with no barrier, which may be too easy, the precursor alone first goes on depositing at 225 °C in rev-vdW-DF2. Only bare C atoms and chains become graphite, so any other fragments can jam the face, and delay that by over 100 K.", "rev-vdW-DF2": 0.0, "r²SCAN+rVV10": 0.0, "optB88-vdW": 0.0, "RPBE": 0.0}, {"member": "Ru(10-11)", "note": "The precursor's carbon has no sink in the model's main runs, so any that stays shuts the face, and limits the growth by assumption. A lack of deposition by the precursor alone, or a window's upper end, is therefore no sign that it's stable. In the other limit, if its carbon can also become graphite with no barrier, which may be too easy, the precursor alone first goes on depositing at 350 °C in rev-vdW-DF2. Only bare C atoms and chains become graphite, so any other fragments can jam the face, and delay that by over 100 K.", "rev-vdW-DF2": 0.0, "r²SCAN+rVV10": 0.0, "optB88-vdW": 0.0, "RPBE": 0.0}, {"member": "Ru(10-15)", "note": "In the model all sites are alike, and each fragment and top has the best place that was found, so on this face every site can act as the step's edge, and the terraces have no paths of their own. As the precursor lands, a ligand already lets go of much of its hold on the metal, so its binding includes that, and its first barriers aren't those of the whole molecule. Whether a search finds such a form is partly chance, and can make similar precursors' binding differ by over 2 eV. The precursor's carbon has no sink in the model's main runs, so any that stays shuts the face, and limits the growth by assumption. A lack of deposition by the precursor alone, or a window's upper end, is therefore no sign that it's stable. In the other limit, if its carbon can also become graphite with no barrier, which may be too easy, the precursor alone first goes on depositing at 275 °C in rev-vdW-DF2. Only bare C atoms and chains become graphite, so any other fragments can jam the face, and delay that by over 100 K. Growth counts as self-limited at 225 to 250, 300 and 575 to 650 °C in optB88-vdW; 625 to 650 °C in RPBE, though it's unlimited at a lower temperature. Only thresholds tell the two apart, so it may still rise in step with the dose. ", "rev-vdW-DF2": 0.0, "r²SCAN+rVV10": 0.0, "optB88-vdW": 0.0, "RPBE": 0.0}], "agreement": {"margin": 25.0, "all methods but RPBE": {"on_each_member's_sign": {"agree": 0, "disagree": 0, "too_close_to_tell": 3}, "on_each_pair's_order": {"agree": 0, "disagree": 0, "too_close_to_tell": 3}}, "all methods": {"on_each_member's_sign": {"agree": 0, "disagree": 0, "too_close_to_tell": 3}, "on_each_pair's_order": {"agree": 0, "disagree": 0, "too_close_to_tell": 3}}, "r²SCAN+rVV10 against rev-vdW-DF2": {"on_each_member's_sign": {"agree": 0, "disagree": 0, "too_close_to_tell": 3}, "on_each_pair's_order": {"agree": 0, "disagree": 0, "too_close_to_tell": 3}, "mean_difference": 0.0, "mean_absolute_difference_as_percent_of_the_mean_size": null, "mean_absolute_difference_in_changes_between_members_as_percent_of_their_mean_size": null}, "optB88-vdW against rev-vdW-DF2": {"on_each_member's_sign": {"agree": 0, "disagree": 0, "too_close_to_tell": 3}, "on_each_pair's_order": {"agree": 0, "disagree": 0, "too_close_to_tell": 3}, "mean_difference": 0.0, "mean_absolute_difference_as_percent_of_the_mean_size": null, "mean_absolute_difference_in_changes_between_members_as_percent_of_their_mean_size": null}, "RPBE against rev-vdW-DF2": {"on_each_member's_sign": {"agree": 0, "disagree": 0, "too_close_to_tell": 3}, "on_each_pair's_order": {"agree": 0, "disagree": 0, "too_close_to_tell": 3}, "mean_difference": 0.0, "mean_absolute_difference_as_percent_of_the_mean_size": null, "mean_absolute_difference_in_changes_between_members_as_percent_of_their_mean_size": null}}}]}